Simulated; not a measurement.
{"reaction": "MoF5 + SiH2Cl2 → MoClF4 + SiH2ClF", "what": "Exchange of ligands in the gas: F on Mo changes places with Cl on the Si of SiH2Cl2.", "about": "One reaction of two uncharged molecules in the gas. The first is a precursor for atomic layer or chemical vapour deposition, a fragment of one or the product of its earlier exchanges, and the other a co-reactant, etchant, by-product or radical that it may meet. Such reactions run where doses overlap, and are only analogues of those on a surface. The reaction was listed by rule, so the same pair may react faster in another way, and its molecules may never have been made. Each is taken as a monomer, though some, such as BH3 and many of Al's, dimerise. Formulas show which atoms are joined, and no multiple bonds.", "method": {"program": "PySCF 2.15.1, in Gaussian basis sets with density fitting. Elements beyond Kr have scalar-relativistic core potentials, and lighter ones no relativity.", "search": "The learned potential OrbMol-v2 searched each molecule's shapes, conformers and spins. It sought the path from random guesses with the bonds half made, and by drawing the free molecules together, and followed each saddle down on both sides. Isomers of one complex are taken to interconvert freely.", "structures": "The lowest few forms of each molecule and the lowest path's saddles were relaxed in ωB97X-D3(BJ), in def2-TZVP with def2-SVP on C and H. So were that path's intermediates, and the reactants' complex and the deepest one where the potential binds them by over 34 kJ/mol, in one whole spin. That functional also gave the harmonic vibrations (by finite differences), the dipoles, the Mayer bond orders and the Hirshfeld charges, whose free atoms are spherical, spin-restricted Hartree–Fock ones.", "energies": "Single points on those structures in def2-TZVPD, with no counterpoise correction. ωB97M-V is the main method, and each molecule has the spin that is lowest in it. Open shells are unrestricted, and so is a singlet saddle, pair's complex or molecule with a partly filled d shell, where ωB97X-D3(BJ) finds that lower. Those states were tested for stability only in that functional, from which the others start. The d⁰ molecules of Cr, Ru and Os were tested too, unless a doubt says otherwise, but are taken as open shells only where all four functionals prefer that by 8 kJ/mol or more, since exact exchange favours it. Other singlet molecules are restricted and untested. r²SCAN has no exact exchange, and usually puts barriers too low. Spin–orbit coupling is left out, but for the levels of free O, OH and halogen atoms, which are from separate first-order PBE0 runs in our DFT code.", "CCSD(T)": "On restricted Hartree–Fock orbitals with a frozen core, in def2-TZVPP, plus MP2's change on going to def2-QZVPP. It isn't extrapolated to a complete basis. Transition metals' outer s and p shells, and the d shells of Ga to Br and In to I, are correlated in these valence bases with no counterpoise correction, which overbinds their saddles and complexes (by up to 26 kJ/mol, or 39%, in a few tests in MP2).", "thermal_terms": "Ideal gases at 1 bar, of rigid rotors with unscaled harmonic vibrations, each in one conformer. The entropy of modes under about 100 cm⁻¹ is damped by Grimme's formula. All the methods share these terms.", "rates": "Transition-state theory from the free reactants over each saddle, with Eckart's tunnelling. That is in series with their meeting, as hard spheres 5 Å across, and with the products' parting, by detailed balance with such a meeting (or for a single product, with its falling apart at kT/h). They're forward rates, in the limit of high pressure, with any complex in a steady state. An error of 10 kJ/mol changes one eightfold at 300 °C. The shared entropies' error can be tenfold too, and isn't in the spread."}, "known_errors": ["Against measurements on small molecules, ωB97M-V missed three of our five marks. Its reaction enthalpies are off by 7 kJ/mol on average (8%) in 27 cases with no transition metal, which passed, and by 20 (24%) in 14 with one, which missed. Its 16 rates of abstraction are off threefold on average, which passed. Its 12 other rates are off twentyfold, and their changes between like cases by 106%, which missed. The worst are its only two of transition metals: Ti(NMe2)4 with NH3 is ten million times too slow, for no known reason, and Fe(CO)4 with H2, which changes spin, 20,000 times too fast. Its 20 activation energies are off by 7 kJ/mol (42%), which missed. In that order CCSD(T), which lacks that Ti case, is off by 6%, 16%, elevenfold, eightfold and 21%. Four more cases have no calculated rate. Nearly all the rates are of silanes and germanes, and none is of Mo, W, Ru, Rh or Ir, nor of an exchange between centres, a silylation, an addition to an oxo or a transfer of O.", "In 47 random cases with a rate, most of them small, a separate search from other random starts gave one over ten times higher in 1 (2%), by 300,000 times, and over ten times lower in 2.", "DFT refines only the potential's lowest saddle for a stage, unless that fails. "], "molecules": {"MoF5": {"spin": "doublet", "reacting_bonds": ["Mo–F 1.81 Å, order 0.96"], "charges_e": ["Mo +1.08"], "dipole_D": 0.73, "symmetry_number": 2}, "SiH2Cl2": {"spin": "singlet", "reacting_bonds": ["Si–Cl 2.04 Å, order 1.18"], "charges_e": ["Si +0.35"], "dipole_D": 1.23, "symmetry_number": 2}, "MoClF4": {"spin": "doublet", "reacting_bonds": ["Mo–Cl 2.21 Å, order 1.17"], "charges_e": ["Mo +0.98"], "dipole_D": 0.1, "symmetry_number": 2}, "SiH2ClF": {"spin": "singlet", "reacting_bonds": ["Si–F 1.59 Å, order 1.11"], "charges_e": ["Si +0.44"], "dipole_D": 1.38, "symmetry_number": 1}}, "reaction_enthalpy_at_298_K_kJ_mol": {"ωB97M-V": -44.6, "PW6B95-D3(BJ)": -50.5, "PBE0-D3(BJ)": -45.3, "r²SCAN-D4": -47.6, "CCSD(T)": -55.4, "range": "10.8 kJ/mol, 22% of their mean size", "signs": "agree"}, "of_which_zero_point_kJ_mol": 2.0, "reaction_entropy_at_298_K_J_mol_K": -1.9, "ωB97M-V_reaction_free_energy_at_1_bar_kJ_mol": {"100 °C": -44.1, "200 °C": -44.3, "300 °C": -44.5, "400 °C": -44.8}, "paths": [{"whole_spin": "doublet", "tries": 192, "path": "The lowest found. A lower one may exist.", "stages": [{"saddle_between": "the reactants' complex and the products' complex, by descents in DFT", "imaginary_mode_cm-1": "177i", "enthalpy_over_the_free_reactants_at_298_K_kJ_mol": {"ωB97M-V": 9.1, "PW6B95-D3(BJ)": 7.0, "PBE0-D3(BJ)": 13.2, "r²SCAN-D4": 6.6, "CCSD(T)": 8.5, "range": "6.6 kJ/mol, 74% of their mean size", "signs": "agree"}, "of_which_zero_point_kJ_mol": 5.2, "entropy_at_298_K_J_mol_K": -182.9, "parting": ["Mo–F 2.09 Å, order 0.35", "Si–Cl 2.43 Å, order 0.54"], "forming": ["Mo–Cl 2.41 Å, order 0.73", "Si–F 1.82 Å, order 0.58"], "charge_on_the_first_reactants_atoms_e": 0.0, "spin_on_them": 0.96, "structure_Å": "Mo 0.00 0.00 0.00; F -1.33 1.19 -0.31; F 0.47 1.35 1.52; F -1.08 -1.07 1.04; F 1.51 -0.80 0.59; F -0.26 -1.04 -1.48; Cl 1.46 1.64 -0.98; Si 1.31 2.91 1.09; H 1.72 2.91 2.51; H 0.10 3.65 0.71; Cl 2.93 3.97 0.35"}], "lowest_complexes_found": [{"what": "the products' complex", "enthalpy_over_the_free_reactants_at_298_K_kJ_mol": {"ωB97M-V": -71.9, "PW6B95-D3(BJ)": -74.6, "PBE0-D3(BJ)": -66.3, "r²SCAN-D4": -74.9, "range": "8.6 kJ/mol, 12% of their mean size", "signs": "agree"}, "entropy_at_298_K_J_mol_K": -165.3, "parting": ["Mo–F 2.30 Å, order 0.18", "Si–Cl 3.28 Å, order 0.06"], "forming": ["Mo–Cl 2.32 Å, order 1.03", "Si–F 1.65 Å, order 0.85"], "charge_on_the_first_reactants_atoms_e": -0.03, "spin_on_them": 0.93}, {"what": "the reactants' complex", "enthalpy_over_the_free_reactants_at_298_K_kJ_mol": {"ωB97M-V": -32.1, "PW6B95-D3(BJ)": -31.6, "PBE0-D3(BJ)": -27.8, "r²SCAN-D4": -32.0, "range": "4.3 kJ/mol, 14% of their mean size", "signs": "agree"}, "entropy_at_298_K_J_mol_K": -166.2, "parting": ["Mo–F 1.90 Å, order 0.78", "Si–Cl 2.11 Å, order 0.91"], "forming": ["Mo–Cl 2.65 Å, order 0.43", "Si–F 2.78 Å, order 0.05"], "charge_on_the_first_reactants_atoms_e": -0.17, "spin_on_them": 0.99}]}], "rates": {"°C": [100, 200, 300, 400], "log10_rate_constant_cm3_per_molecule_and_s": {"ωB97M-V": [-17.3, -16.8, -16.5, -16.2], "PW6B95-D3(BJ)": [-17.0, -16.6, -16.3, -16.1], "PBE0-D3(BJ)": [-17.8, -17.3, -16.9, -16.5], "r²SCAN-D4": [-16.9, -16.5, -16.3, -16.0], "CCSD(T)": [-17.2, -16.7, -16.4, -16.2], "range": [0.9, 0.8, 0.6, 0.5]}, "ωB97M-V_log10_chance_per_collision": [-7.7, -7.3, -7.0, -6.8], "ωB97M-V_limited_at_300_°C_by": "a saddle", "ωB97M-V_tunnelling_factor_at_the_highest_saddle": [1.0, 1.0, 1.0, 1.0]}, "run_times": ["search over shapes, conformers and spins, with the learned potential OrbMol-v2, 4 runs (5 to 6 atoms): 13 to 23 s each on 4 vCPUs (AMD EPYC, Intel Xeon).", "ωB97X-D3(BJ) relaxations and vibrations, and single points in four functionals, in PySCF, 2 runs (6 atoms): 1,001 to 1,111 s each on 16 vCPUs (AMD EPYC).", "ωB97X-D3(BJ) relaxations and vibrations, and single points in four functionals, in PySCF, 2 runs (5 atoms): 51 to 66 s each on 4 vCPUs (AMD EPYC).", "search for a reaction's path, with the learned potential OrbMol-v2, 2 runs (11 atoms): 340 to 520 s each on 16 vCPUs (AMD EPYC).", "ωB97X-D3(BJ) saddle search and vibrations, and single points in four functionals, in PySCF (11 atoms): 2,811 s on 16 vCPUs (AMD EPYC).", "ωB97X-D3(BJ) relaxation of a complex, its vibrations, and single points in four functionals, in PySCF, 2 runs (11 atoms): 1,690 to 1,873 s each on 16 vCPUs (AMD EPYC, Intel Xeon).", "CCSD(T) in a triple-zeta basis, and MP2 in that and a quadruple-zeta one, in PySCF (11 atoms): 20,143 s on 32 vCPUs (Intel Xeon).", "CCSD(T) in a triple-zeta basis, and MP2 in that and a quadruple-zeta one, in PySCF, 2 runs (6 atoms): 2,397 to 2,412 s each on 16 vCPUs (AMD EPYC).", "CCSD(T) in a triple-zeta basis, and MP2 in that and a quadruple-zeta one, in PySCF, 2 runs (5 atoms): 50 to 63 s each on 4 vCPUs (AMD EPYC)."]}